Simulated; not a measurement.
{"series": "Fe clusters on β-Si₃N₄(10-10) with 4.5 NH₂ and 4.5 NH per nm²", "what_changes": "the number of atoms", "about": "These values are gathered from the members' own records, and the series may have further members that aren't given here. A pair of members is compared in the methods that have both. The methods disagree on it if two put it in opposite orders, each by more than any stated margin, and it's otherwise too close to tell if one is within that margin. Signs are counted likewise. A percentage is null where the mean size is within the margin. Agreement between methods doesn't show that they're right.", "quantities": [{"quantity": "heaped less flat, for the whole cluster (positive if flat is lower), in eV", "methods_and_checks": ["Slab DFT in our DFT code, on the lowest flat and heaped clusters that a search with learned potentials and DFT found. Each semilocal method relaxed those, and any hybrid's or VASP's values are single points. A positive binding is a gain. One that breaks or much stretches a bond of the slab counts as reacted, and is used only where no other was found, or where most clusters react. A cluster is heaped if an atom sits on top of others, or stands over 1.2 Å above one and clearly further from the slab, so an upright one counts. Any other is called flat, and can be tilted, puckered or even three-dimensional. Either may be a saddle. This method missed our own marks against measurements. In r²SCAN+rVV10, dimers' binding on metals had a median error of 47% (0.09 eV; always guessing the measured median gives 34%), too strong in 6 of 14, with the right sign in 10 of 11 changes over 0.1 eV. Lone atoms' binding, nearly all on metals, had a median error of 26% (0.53 eV; always guessing the measured median gives 15%), too strong in 21 of 26, with the right sign in 48 of 62 changes over 0.1 eV. Whether the flat cluster of six is the lower gave the observed wetting in 50 of 59 pairs, and wrongly said 'wets' in 9 and 'does not wet' in 0, while guessing that metals alone are wetted gets 50. No nitride, silica or passivated face was among these. The search can miss a form's lowest cluster, and the slab, its mesh or a sheet's cell can be too small. A search of twice the effort from another seed, on 25 random pairs whose surface mostly stays intact, ended over 0.1 eV lower for 8 of 129 structures and as much higher for 1 (by at most 1.2 eV, or 11% of that one's binding against free atoms). It found 6 forms that the first hadn't, and missed 3. With a denser mesh (and a metal one layer thicker) or a wider sheet, the binding per atom of 12 clusters of four against free atoms moved by at most 0.09 eV (2%). Heaped less flat moved by at most 0.11 eV (10% of its mean size), but for one case whose new search missed the lowest heap, by 2.0 eV."], "members": [{"member": "2 atoms", "note": "Its flat form's atoms differ in height by 0.8 Å, so that form isn't a level layer. Its heaped form reaches 1.2 Å deeper than the flat one, into the surface or a hollow of it, and so isn't a mound on top. Its own record lists doubts.", "r²SCAN+rVV10": 0.04, "PBEsol": 0.07, "rev-vdW-DF2": 0.06, "HSE06+D3(BJ)": 0.03}, {"member": "3 atoms", "note": "Its flat form's atoms differ in height by 1.2 Å, so that form isn't a level layer. A reacted structure lies 0.3 eV lower in r²SCAN+rVV10. Its own record lists doubts.", "r²SCAN+rVV10": -0.05, "PBEsol": 0.21, "rev-vdW-DF2": 0.14}, {"member": "4 atoms", "note": "Its flat form's atoms differ in height by 0.9 Å, so that form isn't a level layer. Its heaped form reaches 1.0 Å deeper than the flat one, into the surface or a hollow of it, and so isn't a mound on top. A reacted structure lies 1.1 eV lower in r²SCAN+rVV10. Its own record lists doubts.", "r²SCAN+rVV10": -0.63, "PBEsol": -0.93, "rev-vdW-DF2": -0.82, "HSE06+D3(BJ)": -0.35}, {"member": "5 atoms", "note": "Its flat form's atoms differ in height by 1.1 Å, so that form isn't a level layer. Its heaped form reaches 0.9 Å deeper than the flat one, into the surface or a hollow of it, and so isn't a mound on top. Its own record lists doubts.", "r²SCAN+rVV10": -1.6, "PBEsol": -2.13}, {"member": "6 atoms", "note": "Its flat form's atoms differ in height by 1.2 Å, so that form isn't a level layer. Its own record lists doubts.", "r²SCAN+rVV10": -2.85, "PBEsol": -3.05, "rev-vdW-DF2": -2.77, "HSE06+D3(BJ)": -2.31}], "agreement": {"margin": 0.05, "all methods": {"on_each_member's_sign": {"agree": 3, "disagree": 0, "too_close_to_tell": 2}, "on_each_pair's_order": {"agree": 9, "disagree": 1}}, "PBEsol against r²SCAN+rVV10": {"on_each_member's_sign": {"agree": 3, "disagree": 0, "too_close_to_tell": 2}, "on_each_pair's_order": {"agree": 9, "disagree": 1}, "mean_difference": -0.148, "mean_absolute_difference_as_percent_of_the_mean_size": 25.5, "mean_absolute_difference_in_changes_between_members_as_percent_of_their_mean_size": 26.1}, "rev-vdW-DF2 against r²SCAN+rVV10": {"on_each_member's_sign": {"agree": 2, "disagree": 0, "too_close_to_tell": 2}, "on_each_pair's_order": {"agree": 5, "disagree": 1}, "mean_difference": 0.025, "mean_absolute_difference_as_percent_of_the_mean_size": 13.4, "mean_absolute_difference_in_changes_between_members_as_percent_of_their_mean_size": 13.0}, "HSE06+D3(BJ) against r²SCAN+rVV10": {"on_each_member's_sign": {"agree": 2, "disagree": 0, "too_close_to_tell": 1}, "on_each_pair's_order": {"agree": 3, "disagree": 0}, "mean_difference": 0.27, "mean_absolute_difference_as_percent_of_the_mean_size": 23.6, "mean_absolute_difference_in_changes_between_members_as_percent_of_their_mean_size": 19.0}}}, {"quantity": "binding of the last atom, against a lone adatom, in eV", "methods_and_checks": ["Slab DFT in our DFT code, on the lowest flat and heaped clusters that a search with learned potentials and DFT found. Each semilocal method relaxed those, and any hybrid's or VASP's values are single points. A positive binding is a gain. One that breaks or much stretches a bond of the slab counts as reacted, and is used only where no other was found, or where most clusters react. A cluster is heaped if an atom sits on top of others, or stands over 1.2 Å above one and clearly further from the slab, so an upright one counts. Any other is called flat, and can be tilted, puckered or even three-dimensional. Either may be a saddle. This method missed our own marks against measurements. In r²SCAN+rVV10, dimers' binding on metals had a median error of 47% (0.09 eV; always guessing the measured median gives 34%), too strong in 6 of 14, with the right sign in 10 of 11 changes over 0.1 eV. Lone atoms' binding, nearly all on metals, had a median error of 26% (0.53 eV; always guessing the measured median gives 15%), too strong in 21 of 26, with the right sign in 48 of 62 changes over 0.1 eV. Whether the flat cluster of six is the lower gave the observed wetting in 50 of 59 pairs, and wrongly said 'wets' in 9 and 'does not wet' in 0, while guessing that metals alone are wetted gets 50. No nitride, silica or passivated face was among these. The search can miss a form's lowest cluster, and the slab, its mesh or a sheet's cell can be too small. A search of twice the effort from another seed, on 25 random pairs whose surface mostly stays intact, ended over 0.1 eV lower for 8 of 129 structures and as much higher for 1 (by at most 1.2 eV, or 11% of that one's binding against free atoms). It found 6 forms that the first hadn't, and missed 3. With a denser mesh (and a metal one layer thicker) or a wider sheet, the binding per atom of 12 clusters of four against free atoms moved by at most 0.09 eV (2%). Heaped less flat moved by at most 0.11 eV (10% of its mean size), but for one case whose new search missed the lowest heap, by 2.0 eV."], "members": [{"member": "2 atoms", "note": "Its flat form's atoms differ in height by 0.8 Å, so that form isn't a level layer. Its heaped form reaches 1.2 Å deeper than the flat one, into the surface or a hollow of it, and so isn't a mound on top. Its own record lists doubts.", "r²SCAN+rVV10": 0.94, "PBEsol": 2.36, "rev-vdW-DF2": 1.93, "HSE06+D3(BJ)": 0.26}, {"member": "3 atoms", "note": "Its flat form's atoms differ in height by 1.2 Å, so that form isn't a level layer. A reacted structure lies 0.3 eV lower in r²SCAN+rVV10. Its own record lists doubts.", "r²SCAN+rVV10": 1.99, "PBEsol": 3.05, "rev-vdW-DF2": 2.2}, {"member": "4 atoms", "note": "Its flat form's atoms differ in height by 0.9 Å, so that form isn't a level layer. Its heaped form reaches 1.0 Å deeper than the flat one, into the surface or a hollow of it, and so isn't a mound on top. A reacted structure lies 1.1 eV lower in r²SCAN+rVV10. Its own record lists doubts.", "r²SCAN+rVV10": 2.18, "PBEsol": 2.78, "rev-vdW-DF2": 2.73}, {"member": "5 atoms", "note": "Its flat form's atoms differ in height by 1.1 Å, so that form isn't a level layer. Its heaped form reaches 0.9 Å deeper than the flat one, into the surface or a hollow of it, and so isn't a mound on top. Its own record lists doubts.", "r²SCAN+rVV10": 2.46, "PBEsol": 3.4, "rev-vdW-DF2": 2.84}, {"member": "6 atoms", "note": "Its flat form's atoms differ in height by 1.2 Å, so that form isn't a level layer. Its own record lists doubts.", "r²SCAN+rVV10": 2.31, "PBEsol": 2.74, "rev-vdW-DF2": 2.37}], "agreement": {"margin": 0.05, "all methods": {"on_each_member's_sign": {"agree": 5, "disagree": 0}, "on_each_pair's_order": {"agree": 7, "disagree": 3}}, "PBEsol against r²SCAN+rVV10": {"on_each_member's_sign": {"agree": 5, "disagree": 0}, "on_each_pair's_order": {"agree": 7, "disagree": 2, "too_close_to_tell": 1}, "mean_difference": 0.89, "mean_absolute_difference_as_percent_of_the_mean_size": 45.0, "mean_absolute_difference_in_changes_between_members_as_percent_of_their_mean_size": 72.6}, "rev-vdW-DF2 against r²SCAN+rVV10": {"on_each_member's_sign": {"agree": 5, "disagree": 0}, "on_each_pair's_order": {"agree": 9, "disagree": 1}, "mean_difference": 0.438, "mean_absolute_difference_as_percent_of_the_mean_size": 22.2, "mean_absolute_difference_in_changes_between_members_as_percent_of_their_mean_size": 65.5}}}, {"quantity": "energy per atom over the bulk metal, in eV", "methods_and_checks": ["Slab DFT in our DFT code, on the lowest flat and heaped clusters that a search with learned potentials and DFT found. Each semilocal method relaxed those, and any hybrid's or VASP's values are single points. A positive binding is a gain. One that breaks or much stretches a bond of the slab counts as reacted, and is used only where no other was found, or where most clusters react. A cluster is heaped if an atom sits on top of others, or stands over 1.2 Å above one and clearly further from the slab, so an upright one counts. Any other is called flat, and can be tilted, puckered or even three-dimensional. Either may be a saddle. This method missed our own marks against measurements. In r²SCAN+rVV10, dimers' binding on metals had a median error of 47% (0.09 eV; always guessing the measured median gives 34%), too strong in 6 of 14, with the right sign in 10 of 11 changes over 0.1 eV. Lone atoms' binding, nearly all on metals, had a median error of 26% (0.53 eV; always guessing the measured median gives 15%), too strong in 21 of 26, with the right sign in 48 of 62 changes over 0.1 eV. Whether the flat cluster of six is the lower gave the observed wetting in 50 of 59 pairs, and wrongly said 'wets' in 9 and 'does not wet' in 0, while guessing that metals alone are wetted gets 50. No nitride, silica or passivated face was among these. The search can miss a form's lowest cluster, and the slab, its mesh or a sheet's cell can be too small. A search of twice the effort from another seed, on 25 random pairs whose surface mostly stays intact, ended over 0.1 eV lower for 8 of 129 structures and as much higher for 1 (by at most 1.2 eV, or 11% of that one's binding against free atoms). It found 6 forms that the first hadn't, and missed 3. With a denser mesh (and a metal one layer thicker) or a wider sheet, the binding per atom of 12 clusters of four against free atoms moved by at most 0.09 eV (2%). Heaped less flat moved by at most 0.11 eV (10% of its mean size), but for one case whose new search missed the lowest heap, by 2.0 eV."], "members": [{"member": "2 atoms", "note": "Its flat form's atoms differ in height by 0.8 Å, so that form isn't a level layer. Its heaped form reaches 1.2 Å deeper than the flat one, into the surface or a hollow of it, and so isn't a mound on top. Its own record lists doubts.", "r²SCAN+rVV10": 3.15, "PBEsol": 3.29, "rev-vdW-DF2": 2.96}, {"member": "3 atoms", "note": "Its flat form's atoms differ in height by 1.2 Å, so that form isn't a level layer. A reacted structure lies 0.3 eV lower in r²SCAN+rVV10. Its own record lists doubts.", "r²SCAN+rVV10": 2.64, "PBEsol": 2.67, "rev-vdW-DF2": 2.55}, {"member": "4 atoms", "note": "Its flat form's atoms differ in height by 0.9 Å, so that form isn't a level layer. Its heaped form reaches 1.0 Å deeper than the flat one, into the surface or a hollow of it, and so isn't a mound on top. A reacted structure lies 1.1 eV lower in r²SCAN+rVV10. Its own record lists doubts.", "r²SCAN+rVV10": 2.34, "PBEsol": 2.43, "rev-vdW-DF2": 2.21}, {"member": "5 atoms", "note": "Its flat form's atoms differ in height by 1.1 Å, so that form isn't a level layer. Its heaped form reaches 0.9 Å deeper than the flat one, into the surface or a hollow of it, and so isn't a mound on top. Its own record lists doubts.", "r²SCAN+rVV10": 2.1, "PBEsol": 2.16, "rev-vdW-DF2": 1.99}, {"member": "6 atoms", "note": "Its flat form's atoms differ in height by 1.2 Å, so that form isn't a level layer. Its own record lists doubts.", "r²SCAN+rVV10": 1.97, "PBEsol": 2.09, "rev-vdW-DF2": 1.92}], "agreement": {"margin": 0.04, "all methods": {"on_each_member's_sign": {"agree": 5, "disagree": 0}, "on_each_pair's_order": {"agree": 10, "disagree": 0}}, "PBEsol against r²SCAN+rVV10": {"on_each_member's_sign": {"agree": 5, "disagree": 0}, "on_each_pair's_order": {"agree": 10, "disagree": 0}, "mean_difference": 0.088, "mean_absolute_difference_as_percent_of_the_mean_size": 3.6, "mean_absolute_difference_in_changes_between_members_as_percent_of_their_mean_size": 9.7}, "rev-vdW-DF2 against r²SCAN+rVV10": {"on_each_member's_sign": {"agree": 5, "disagree": 0}, "on_each_pair's_order": {"agree": 10, "disagree": 0}, "mean_difference": -0.114, "mean_absolute_difference_as_percent_of_the_mean_size": 4.7, "mean_absolute_difference_in_changes_between_members_as_percent_of_their_mean_size": 11.0}}}]}